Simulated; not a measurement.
{"formula": "Ca3Au2Sn3", "space_group": "Cmcm", "property": "plasma frequency and Fermi velocity", "method": {"name": "r²SCAN", "program": "The DFT code and BoltzTraP2 26.3.1", "known_error": "In our tests on 28 metals, its plasma frequencies missed the measured ones by 13% in the median and were mostly too high, most of all in the magnets Fe and FeSn, at 1.7 and 2.6 times the measured."}, "notes": ["BoltzTraP2 interpolated the bands from 620 irreducible k-points. The sums over the Fermi surface are at 300 K, without spin–orbit coupling. The plasma frequency is Drude's, unscreened. All electrons are taken to have one mean free path λ, which isn't calculated. Correlations that make electrons heavier are left out."], "structure": {"cell": {"a": 4.663, "b": 11.174, "c": 15.696}, "sites": [["Ca", "4c", 0, 0.1407, 0.25], ["Ca", "8f", 0, 0.4128, 0.1114], ["Au", "8f", 0, 0.2969, 0.6066], ["Sn", "4c", 0, 0.8483, 0.25], ["Sn", "8f", 0, 0.1212, 0.0355]], "relaxed_in": "r²SCAN", "starting_structure": "a guess, made by putting other elements into a known structure and scaling its cell"}, "values": {"plasma_frequency_eV": 3.35, "rms_fermi_velocity_1e5_m_per_s": 5.58, "resistivity_times_mean_free_path_1e-16_ohm_m2": 25.5, "lowest_plasma_frequency_eV": 2.8, "highest_plasma_frequency_eV": 4.19, "resistivity_times_mean_free_path_along_best_axis_1e-16_ohm_m2": 16.5, "resistivity_times_mean_free_path_along_worst_axis_1e-16_ohm_m2": 35.3}, "ground_state": {"method": "r²SCAN", "program": "dft", "energy_above_hull_meV_per_atom": 17, "magnetic_order": "none"}, "notes_on_the_results": {"notes": ["The plasma frequency is 4.19 eV along a, 2.90 along c and 2.80 along b, with a root mean square of 3.35. On their own k-mesh, these sums have 0.35 states per eV and atom at the Fermi level.", "The resistivity times λ is 16.5 × 10⁻¹⁶ Ω m² along a, 35.2 along c and 35.3 along b, with a harmonic mean of 25.5."]}, "run_times": {"this_property": ["r²SCAN single point with band energies, 7 runs (16 atoms, 120 k-points): from 25 s (bands at 50 k-points) to 1.9 min (bands at 320 k-points) on 16 vCPUs (Intel Xeon), summing to 7.8 min.", "BoltzTraP2, band interpolation and Boltzmann transport, 4 runs (16 atoms, 8 bands): from 2 s (50 irreducible k-points) to 5 s (620 irreducible k-points) on 4 vCPUs (AMD EPYC), summing to 13 s.", "Together these used 2.1 vCPU-hours."]}}